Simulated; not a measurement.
{"series": "Ordered monolayers: R–SO₃H → RSO₃* + H*; bare rutile TiO₂(110); 2.61 molecules per nm²", "what_changes": "the tail", "about": "These values are gathered from the members' own records, and the series may have further members that aren't given here. A pair of members is compared in the methods that have both. The methods disagree on it if two put it in opposite orders, each by more than any stated margin, and it's otherwise too close to tell if one is within that margin. Signs are counted likewise. A percentage is null where the mean size is within the margin. Agreement between methods doesn't show that they're right.", "quantities": [{"quantity": "the energy of the equation, per molecule, in eV", "methods_and_checks": ["Plane-wave PAW DFT in VASP 6.6.1, at 0 K with no vibrations. rev-vdW-DF2 relaxed the structures, and r²SCAN+rVV10, optB88-vdW and BEEF-vdW are single points on those. These calculations missed our marks against measured monolayers, as their changes of work function are off by 69 to 87%, mostly too negative, and their energies are unchecked. A second, harder search of 55 random layers found a packing over 0.1 eV lower for 3 of them, by up to 0.3 eV (16%). It moved their changes of work function, which depend strongly on the packing, by about 0.14 eV (12%) on average, and by up to 1.6 eV."], "members": [{"member": "R = butyl", "rev-vdW-DF2": -2.45, "r²SCAN+rVV10": -2.78, "optB88-vdW": -2.76, "BEEF-vdW": -1.78}, {"member": "R = phenyl", "rev-vdW-DF2": -2.44, "r²SCAN+rVV10": -2.75, "optB88-vdW": -2.73, "BEEF-vdW": -1.91}, {"member": "R = octyl", "rev-vdW-DF2": -2.73, "r²SCAN+rVV10": -3.02, "optB88-vdW": -3.13, "BEEF-vdW": -2.2}, {"member": "R = 1H,1H,2H,2H-perfluorodecyl", "rev-vdW-DF2": -2.83, "r²SCAN+rVV10": -3.27, "optB88-vdW": -3.43, "BEEF-vdW": -2.43}, {"member": "R = dodecyl", "rev-vdW-DF2": -3.03, "r²SCAN+rVV10": -3.32, "optB88-vdW": -3.58, "BEEF-vdW": -2.4}, {"member": "R = octadecyl", "rev-vdW-DF2": -3.55, "r²SCAN+rVV10": -3.82, "optB88-vdW": -4.29, "BEEF-vdW": -2.86}], "agreement": {"margin": 0.1, "all methods": {"on_each_member's_sign": {"agree": 6, "disagree": 0}, "on_each_pair's_order": {"agree": 12, "disagree": 0, "too_close_to_tell": 3}}, "r²SCAN+rVV10 against rev-vdW-DF2": {"on_each_member's_sign": {"agree": 6, "disagree": 0}, "on_each_pair's_order": {"agree": 12, "disagree": 0, "too_close_to_tell": 3}, "mean_difference": -0.322, "mean_absolute_difference_as_percent_of_the_mean_size": 11.3, "mean_absolute_difference_in_changes_between_members_as_percent_of_their_mean_size": 13.4}, "optB88-vdW against rev-vdW-DF2": {"on_each_member's_sign": {"agree": 6, "disagree": 0}, "on_each_pair's_order": {"agree": 13, "disagree": 0, "too_close_to_tell": 2}, "mean_difference": -0.482, "mean_absolute_difference_as_percent_of_the_mean_size": 17.0, "mean_absolute_difference_in_changes_between_members_as_percent_of_their_mean_size": 44.2}, "BEEF-vdW against rev-vdW-DF2": {"on_each_member's_sign": {"agree": 6, "disagree": 0}, "on_each_pair's_order": {"agree": 12, "disagree": 0, "too_close_to_tell": 3}, "mean_difference": 0.575, "mean_absolute_difference_as_percent_of_the_mean_size": 20.3, "mean_absolute_difference_in_changes_between_members_as_percent_of_their_mean_size": 26.7}}}, {"quantity": "the change of work function, in eV", "methods_and_checks": ["Plane-wave PAW DFT in VASP 6.6.1, at 0 K with no vibrations. rev-vdW-DF2 relaxed the structures, and r²SCAN+rVV10, optB88-vdW and BEEF-vdW are single points on those. These calculations missed our marks against measured monolayers, as their changes of work function are off by 69 to 87%, mostly too negative, and their energies are unchecked. A second, harder search of 55 random layers found a packing over 0.1 eV lower for 3 of them, by up to 0.3 eV (16%). It moved their changes of work function, which depend strongly on the packing, by about 0.14 eV (12%) on average, and by up to 1.6 eV."], "members": [{"member": "R = butyl", "rev-vdW-DF2": -1.39, "r²SCAN+rVV10": -1.39, "optB88-vdW": -1.39, "BEEF-vdW": -1.3}, {"member": "R = phenyl", "rev-vdW-DF2": -1.19, "r²SCAN+rVV10": -1.19, "optB88-vdW": -1.19, "BEEF-vdW": -1.1}, {"member": "R = octyl", "rev-vdW-DF2": -1.09, "r²SCAN+rVV10": -1.09, "optB88-vdW": -1.09, "BEEF-vdW": -0.99}, {"member": "R = 1H,1H,2H,2H-perfluorodecyl", "rev-vdW-DF2": -0.15, "r²SCAN+rVV10": -0.13, "optB88-vdW": -0.14, "BEEF-vdW": -0.03}, {"member": "R = dodecyl", "rev-vdW-DF2": -0.69, "r²SCAN+rVV10": -0.68, "optB88-vdW": -0.69, "BEEF-vdW": -0.6}, {"member": "R = octadecyl", "rev-vdW-DF2": -1.06, "r²SCAN+rVV10": -1.06, "optB88-vdW": -1.05, "BEEF-vdW": -0.96}], "agreement": {"margin": 0.3, "all methods": {"on_each_member's_sign": {"agree": 5, "disagree": 0, "too_close_to_tell": 1}, "on_each_pair's_order": {"agree": 10, "disagree": 0, "too_close_to_tell": 5}}, "r²SCAN+rVV10 against rev-vdW-DF2": {"on_each_member's_sign": {"agree": 5, "disagree": 0, "too_close_to_tell": 1}, "on_each_pair's_order": {"agree": 10, "disagree": 0, "too_close_to_tell": 5}, "mean_difference": 0.005, "mean_absolute_difference_as_percent_of_the_mean_size": 0.5, "mean_absolute_difference_in_changes_between_members_as_percent_of_their_mean_size": 1.7}, "optB88-vdW against rev-vdW-DF2": {"on_each_member's_sign": {"agree": 5, "disagree": 0, "too_close_to_tell": 1}, "on_each_pair's_order": {"agree": 10, "disagree": 0, "too_close_to_tell": 5}, "mean_difference": 0.00333, "mean_absolute_difference_as_percent_of_the_mean_size": 0.4, "mean_absolute_difference_in_changes_between_members_as_percent_of_their_mean_size": 1.0}, "BEEF-vdW against rev-vdW-DF2": {"on_each_member's_sign": {"agree": 5, "disagree": 0, "too_close_to_tell": 1}, "on_each_pair's_order": {"agree": 10, "disagree": 0, "too_close_to_tell": 5}, "mean_difference": 0.0983, "mean_absolute_difference_as_percent_of_the_mean_size": 10.6, "mean_absolute_difference_in_changes_between_members_as_percent_of_their_mean_size": 2.5}}}]}